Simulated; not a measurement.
{"material": "I4/mcm V₅Si₃(101) on P4/ncc Sr₃SiO₅(110)", "family": "metals on semiconductors and insulators", "design": {"substrate": "Sr3SiO5", "film": "V5Si3", "fit": 1}, "method": "One abrupt interface between two stoichiometric slabs in vacuum, at 0 K, with the film strained to the substrate. Indices are on the axes of each space group's standard setting. Each crystal was relaxed beforehand in r²SCAN+rVV10 in VASP. The learned potential PET-MAD ranked its faces and endings, and with D3 chose the arrangement, and but for magnetic metals and some other magnets set the film's thinning and inner displacements and each slab's far face, which DFT holds as they are. r²SCAN+rVV10 in our DFT code (PAW, 480 eV, dipole correction) relaxed up to 6 Å on each side of the interface, and the same atoms of each slab alone, for up to three pairs of endings. The values are those of the pair with the highest work of separation less the cost of its two cuts, which is the potential's less what the bare slabs gain in DFT. Band edges are those of the unstrained bulk crystals in HSE06, plus any spin–orbit shift from r²SCAN in VASP, lined up by the atoms' potentials in each slab's middle, and followed to the interface along any field there.", "check_against_measurements": {"summary": "The barriers were compared with published measurements on 249 pairs, whatever face was measured and with a pair's two barriers related by its measured gap, and were 0.45 eV off for electrons and 0.53 for holes (root mean square), with the largest misses on wide gaps. Their differences between two substrates under one metal beat predicting none, though for electrons only narrowly without the gaps of over 5 eV, but those between two metals on one substrate didn't: they were 0.44 eV off against 0.38, though 70% of those measured at 0.2 eV or more had the right sign. The works were compared with those of 62 pairs, mostly from liquid drops on ceramics or glass and then raised by 28% (the median by which the solid metals' calculated surface energies exceed their liquids' measured surface tensions), and were 0.76 J/m² too high on average, most of all on nitrides, SiC and diamond, and their differences were worse than predicting none (1.04 against 0.54 J/m²). The dipole is unchecked. Where two metals' barriers were calculated to differ by 0.65 eV or more, the measured difference was typically a third of that, so a ranking of metals is the calculation's, and may not hold in real contacts. The 25 electron barriers that were calculated at 0.6 eV or less, with 1.5 eV or more for holes, were 0.5 eV too low on average. About a fifth of the library was added after this comparison: most of its magnets, ordered alloys and semimetals, every crystal of over 24 atoms, and those with Pr, Nd or a noble gas. Eleven electron barriers with those metals, seven of them Cr's, were then 0.77 eV off, or 0.43 without Cr on BN, which was 2.2 eV too low. Three more were stopped unfinished.", "properties": {"electron barrier": {"bar": "missed, with an error in a change of substrate of 0.63 eV, against a bar of 0.40 and 1.31 for predicting no change", "least_change_taken_as_resolved": "0.65 eV"}, "hole barrier": {"bar": "missed, with an error in a change of substrate of 0.80 eV, against a bar of 0.40 and 1.71 for predicting no change", "least_change_taken_as_resolved": "0.8 eV"}}, "failed": {"a barrier's change between two metals on one substrate": "an error of 0.44 eV, against a bar of 0.40 and 0.38 for predicting no change", "work of separation": "an error in a change of 1.04 J/m², against a bar of 0.45 and 0.54 for predicting no change"}}, "known_limit": "Against measurements of liquid metals on crystals with a gap, this method's works of separation did worse than predicting no change. They are those of ideal, clean faces, and can be many times the measured ones, above all on diamond, SiC and nitrides.", "warnings": ["Only those faces of Sr₃SiO₅ that have small cells were tried, so it may have one of lower energy.", "Nothing tests how far the two crystals would react in time, or whether this interface could be grown. Other faces, endings or oxygen contents can give very different values."], "caution": "Some of these results are doubtful; see the notes after them.", "substrate": {"formula": "Sr3SiO5", "space_group": "P4/ncc", "lattice_lengths_A": [6.902, 6.902, 10.787], "face": "(110)", "cells_in_the_ending": 1, "outer_planes_before_relaxing": "Sr₂O₂, Sr₂ at 0.6 Å, O₄ at 1.2 Å, Sr₄Si₄O₄ at 2.4 Å (the cut goes through a plane of Sr₄O₄, and leaves it partly filled, with Sr₂O₂)", "on_the_relaxed_bare_face": "each element's outermost atom lies at a depth of 0.0 Å for O, 0.2 Å for Sr and 2.3 Å for Si", "hse06_gap_eV": 5.61, "r2scan_rvv10_gap_without_spin_orbit_coupling_eV": 4.64, "spin_orbit_coupling_included": true, "bare_ionisation_energy_eV": 4.78, "bare_electron_affinity_eV": -0.83}, "film": {"formula": "V5Si3", "space_group": "I4/mcm", "lattice_lengths_A": [9.34, 9.34, 4.69], "face": "(101)", "cells_in_the_ending": 1, "outer_planes_before_relaxing": "V, V at 0.6 Å, VSi at 1.1 Å, V₂Si at 1.4 Å", "on_the_relaxed_bare_face": "each element's outermost atom lies at a depth of 0.0 Å for V and 0.7 Å for Si", "note": "The lattice lengths are the unstrained crystal's, and the bare levels the strained film's.", "bare_work_function_eV": 3.93}, "fit": "2 cells of V₅Si₃(101) on 1 of Sr₃SiO₅(110), with [010] along [1-10], in 105.3 Å² and 240 atoms; the film is strained by +4.5% and +3.2% in the plane and −2.4% along its normal", "values": {"electron_barrier_eV": 2.09, "hole_barrier_eV": 3.52, "work_of_separation_J_per_m2": 1.6, "shortest_distance_across_A": 1.83, "interface_dipole_eV": 2.67}, "standard_errors": {"work_of_separation_J_per_m2": 0.09, "electron_barrier_eV": 0.06, "hole_barrier_eV": 0.06, "interface_dipole_eV": 0.17, "shortest_distance_across_A": 0.01}, "definitions": {"electron_barrier_eV": "The substrate's conduction edge less the Fermi level.", "hole_barrier_eV": "The Fermi level less the substrate's valence edge.", "work_of_separation_J_per_m2": "The energy to part the interface into two relaxed slabs, with the film still strained.", "shortest_distance_across_A": "The shortest distance between an atom of the substrate and one of the film.", "interface_dipole_eV": "How far joining raises the film's levels against the substrate's, from where a common vacuum level puts them.", "standard_errors": "Rough allowances for tied endings, a field in a slab, charge in r²SCAN's bands or a semimetal's gap on the k-mesh. They aren't statistical, and leave out the method's own error."}, "search": ["the learned potential PET-MAD, with D3's dispersion, relaxed 126 placings of 6 pairs of endings, and has a work of separation of 1.73 J/m² for this one", "Sr₃SiO₅ ends, before relaxing and in one cell of its face, in Sr₂O₂, Sr₂ at 0.6 Å, O₄ at 1.2 Å, Sr₄Si₄O₄ at 2.4 Å (the cut goes through a plane of Sr₄O₄, and leaves it partly filled, with Sr₂O₂)", "V₅Si₃ ends, before relaxing and in one cell of its face, in V, V at 0.6 Å, VSi at 1.1 Å, V₂Si at 1.4 Å"], "other_endings": ["in the same DFT with V₅Si₃ ending in V, VSi at 0.5 Å, V₂Si at 0.8 Å, Si at 1.1 Å, which ranks 0.04 J/m² behind: electron barrier 2.21 eV, hole barrier 3.40 eV, dipole +3.02 eV and work of separation 1.41 J/m², with a bare work function of 4.39 eV for V₅Si₃ and V–O nearest across (its joined cell's furthest atom, of Sr, moved 0.88 Å)", "in the same DFT with Sr₃SiO₅ ending in Sr, Sr₂O₂ at 0.6 Å, Sr at 1.3 Å, O₄ at 1.8 Å (the cut goes through a plane of Sr₂, and leaves it partly filled, with Sr) and V₅Si₃ ending in V, VSi at 0.5 Å, V₂Si at 0.8 Å, Si at 1.1 Å, which ranks 0.12 J/m² behind: electron barrier 3.10 eV, hole barrier 2.51 eV, dipole +2.96 eV and work of separation 1.34 J/m², with a bare ionisation energy of 3.95 eV for Sr₃SiO₅, a bare work function of 4.39 eV for V₅Si₃ and V–O nearest across (its joined cell's furthest atom, of O, moved 1.73 Å; less sure, for states deep in a bare slab's gap and a rearranged joined cell)", "another pair of endings ties with the first, in this ranking or in the potential's alone, so its values could have come first"], "bonding": "shortest distance across 1.83 Å (V–O, the film's atom first); contacts within 1.17 times their covalent radii and 0.7 Å of both atoms' shortest: V–O 4.7 per nm² at 1.83–2.42 Å, Si–Sr 3.8 per nm² at 3.10–3.43 Å, V–Sr 6.6 per nm² at 3.16–3.84 Å", "structure": {"cell_A": [[9.762, 0.0, 0.0], [0.0, 10.787, 0.0], [0.0, 0.0, 46.08]], "symbols": "Sr Sr O O Sr Sr O O O O O O O O Sr Sr Sr Sr Si Si Si Si O O O O O O O O Sr Sr Sr Sr Sr Sr O O O O Sr Sr O O O O O O O O Sr Sr Sr Sr Si Si Si Si O O O O O O O O Sr Sr Sr Sr Sr Sr O O O O Sr Sr O O O O O O O O Sr Sr Sr Sr Si Si Si Si O O O O O O O O Sr Sr Sr Sr Sr Sr O O O O Sr Sr O O O O O O O O Sr Sr Sr Sr Si Si Si Si O O O O O O O O Sr Sr Sr Sr O O Si V V Si V Si V V Si V V Si V Si V V Si V V Si V Si V V Si V V Si V Si V V Si V V Si V Si V V Si V V Si V Si V V Si V V Si V Si V V Si V V Si V Si V V Si V V Si V Si V V Si V V Si V Si V V Si V V Si V Si V V Si V V Si V Si V V", "substrate_atoms": 144, "positions_from_the_learned_potential_A": [[7.37, 10.73, 7.26], [7.28, 5.26, 7.26], [6.82, 2.92, 7.09], [7.82, 8.4, 7.08], [4.75, 2.41, 7.59], [0.11, 7.84, 7.59], [9.66, 4.8, 7.91], [5.17, 6.29, 8.09], [4.97, 10.26, 7.89], [9.49, 0.91, 8.11], [3.81, 4.11, 9.12], [8.55, 6.54, 9.47], [6.09, 1.14, 9.52], [1.08, 9.51, 9.13], [1.77, 2.73, 9.47], [3.11, 8.11, 9.47], [7.97, 2.67, 9.33], [6.67, 8.08, 9.29], [4.85, 0.07, 9.39], [9.75, 10.72, 9.37], [0.02, 5.46, 9.38], [4.9, 5.32, 9.36], [1.35, 6.38, 9.61], [6.3, 4.52, 9.71], [8.35, 9.92, 9.72], [3.52, 1.0, 9.63], [4.49, 6.31, 10.6], [9.68, 4.29, 10.51], [0.39, 0.93, 10.62], [4.95, 9.66, 10.49], [9.72, 8.13, 11.18], [4.92, 2.74, 11.18], [2.45, 0.07, 11.83], [7.27, 10.76, 11.81], [7.37, 5.36, 11.81], [2.43, 5.47, 11.83], [2.43, 2.98, 11.81], [7.24, 7.84, 11.84], [7.4, 2.45, 11.85], [2.45, 8.37, 11.81], [0.0, 2.7, 12.44], [4.88, 8.09, 12.44], [5.13, 4.4, 12.98], [0.25, 6.39, 12.98], [9.51, 9.79, 12.98], [4.63, 0.99, 12.98], [8.49, 4.4, 14.0], [3.61, 6.39, 14.0], [1.27, 0.99, 14.0], [6.15, 9.79, 14.0], [6.69, 2.7, 14.25], [7.95, 8.09, 14.25], [3.07, 2.7, 14.25], [1.81, 8.09, 14.25], [0.0, 0.0, 14.25], [4.88, 0.0, 14.25], [4.88, 5.39, 14.25], [0.0, 5.39, 14.25], [6.15, 6.39, 14.5], [1.27, 4.4, 14.5], [3.61, 9.79, 14.5], [8.49, 0.99, 14.5], [9.51, 6.39, 15.53], [4.63, 4.4, 15.53], [5.13, 0.99, 15.53], [0.25, 9.79, 15.53], [4.88, 8.09, 16.06], [0.0, 2.7, 16.06], [7.32, 0.08, 16.69], [2.44, 10.71, 16.69], [2.44, 5.32, 16.69], [7.32, 5.47, 16.69], [7.32, 2.98, 16.69], [2.44, 7.81, 16.69], [2.44, 2.42, 16.69], [7.32, 8.37, 16.69], [4.88, 2.7, 17.32], [0.0, 8.09, 17.32], [0.25, 4.4, 17.86], [5.13, 6.39, 17.86], [4.63, 9.79, 17.86], [9.51, 0.99, 17.86], [3.61, 4.4, 18.89], [8.49, 6.39, 18.89], [6.15, 0.99, 18.89], [1.27, 9.79, 18.89], [1.81, 2.7, 19.13], [3.07, 8.09, 19.13], [7.95, 2.7, 19.13], [6.69, 8.09, 19.13], [4.88, 0.0, 19.13], [0.0, 0.0, 19.13], [0.0, 5.39, 19.13], [4.88, 5.39, 19.13], [1.27, 6.39, 19.38], [6.15, 4.4, 19.38], [8.49, 9.79, 19.38], [3.61, 0.99, 19.38], [4.63, 6.39, 20.41], [9.51, 4.4, 20.41], [0.25, 0.99, 20.41], [5.13, 9.79, 20.41], [9.73, 8.07, 20.87], [4.9, 2.7, 20.94], [2.44, 10.79, 21.56], [7.31, 10.76, 21.57], [7.36, 5.3, 21.58], [2.44, 5.43, 21.48], [2.46, 3.0, 21.68], [7.36, 7.8, 21.59], [7.32, 2.43, 21.59], [2.36, 8.25, 21.56], [9.72, 2.67, 22.2], [4.92, 8.06, 22.21], [5.31, 4.41, 22.67], [0.11, 6.31, 23.02], [9.5, 9.83, 22.54], [4.78, 1.11, 22.86], [8.49, 4.2, 23.97], [3.54, 6.18, 23.67], [1.3, 0.91, 23.78], [6.17, 9.84, 23.92], [6.6, 2.62, 24.04], [8.1, 8.06, 23.91], [3.06, 2.67, 24.07], [1.87, 7.93, 23.86], [9.72, 10.74, 23.88], [4.81, 10.75, 24.03], [4.96, 5.38, 23.93], [9.64, 5.3, 24.31], [6.07, 6.56, 24.1], [1.21, 4.41, 24.65], [3.61, 9.66, 23.83], [8.52, 1.04, 24.06], [9.27, 6.33, 25.55], [4.75, 4.32, 25.16], [4.53, 0.78, 25.42], [0.17, 9.61, 25.03], [5.54, 8.3, 25.81], [9.73, 2.5, 25.73], [2.31, 10.29, 25.94], [2.85, 5.46, 26.25], [3.28, 7.96, 26.38], [2.11, 1.78, 26.63], [9.32, 4.97, 39.0], [1.95, 9.91, 38.75], [1.13, 6.85, 38.71], [1.25, 1.57, 38.98], [1.87, 4.06, 38.54], [4.51, 3.56, 38.46], [8.86, 2.75, 38.02], [3.42, 1.46, 37.61], [7.83, 0.65, 37.11], [0.6, 0.1, 36.96], [1.31, 7.96, 36.87], [1.27, 2.52, 36.81], [0.63, 5.05, 36.69], [2.93, 9.99, 36.44], [3.4, 3.77, 36.12], [8.87, 2.5, 35.47], [4.53, 1.71, 35.12], [2.01, 1.19, 34.86], [1.25, 9.06, 34.78], [1.29, 3.66, 34.77], [2.01, 6.15, 34.64], [9.42, 0.23, 34.47], [8.87, 4.86, 34.06], [3.45, 3.59, 33.45], [7.79, 2.81, 33.06], [0.57, 2.28, 32.86], [1.32, 10.17, 32.76], [1.24, 4.79, 32.75], [5.44, 1.84, 32.65], [2.91, 1.32, 32.4], [8.33, 0.55, 32.07], [8.9, 4.66, 31.31], [4.53, 3.91, 31.04], [2.0, 3.38, 30.92], [1.27, 0.45, 30.62], [1.3, 5.91, 30.72], [1.97, 8.34, 30.6], [9.51, 2.34, 30.49], [4.05, 1.65, 29.96], [8.38, 0.36, 29.39], [2.89, 10.44, 28.98], [0.5, 4.46, 28.94], [1.39, 1.82, 28.49], [1.28, 6.92, 28.55], [0.56, 9.29, 28.76], [3.03, 3.61, 28.71], [8.32, 2.85, 28.52], [3.9, 1.63, 27.51], [4.44, 10.37, 39.0], [6.83, 4.51, 38.75], [6.01, 1.46, 38.71], [6.13, 6.96, 38.98], [6.75, 9.45, 38.54], [9.39, 8.95, 38.46], [3.98, 8.15, 38.02], [8.3, 6.86, 37.61], [2.94, 6.04, 37.11], [5.48, 5.49, 36.96], [6.19, 2.56, 36.87], [6.15, 7.91, 36.81], [5.51, 10.45, 36.69], [7.81, 4.6, 36.44], [8.28, 9.16, 36.12], [3.99, 7.9, 35.47], [9.41, 7.1, 35.12], [6.89, 6.59, 34.86], [6.13, 3.66, 34.78], [6.17, 9.05, 34.77], [6.89, 0.76, 34.64], [4.54, 5.62, 34.47], [3.99, 10.25, 34.06], [8.33, 8.98, 33.45], [2.91, 8.2, 33.06], [5.45, 7.68, 32.85], [6.19, 4.77, 32.75], [6.14, 10.17, 32.71], [0.55, 7.26, 32.66], [7.79, 6.71, 32.39], [3.45, 5.95, 32.08], [4.02, 10.09, 31.34], [9.41, 9.31, 31.09], [6.88, 8.8, 30.78], [6.1, 5.9, 30.63], [6.22, 0.52, 30.64], [6.89, 2.92, 30.53], [4.55, 7.83, 30.47], [8.92, 7.08, 30.0], [3.48, 5.86, 29.49], [7.73, 5.13, 28.9], [5.4, 9.83, 28.9], [6.14, 7.1, 28.68], [6.26, 1.51, 28.35], [5.51, 3.9, 28.66], [7.84, 8.87, 28.28], [3.43, 8.14, 28.18], [8.91, 6.73, 27.43]], "relaxed_positions_A": [[7.37, 10.73, 7.26], [7.28, 5.26, 7.26], [6.82, 2.92, 7.09], [7.82, 8.4, 7.08], [4.75, 2.41, 7.59], [0.11, 7.84, 7.59], [9.66, 4.8, 7.91], [5.17, 6.29, 8.09], [4.97, 10.26, 7.89], [9.49, 0.91, 8.11], [3.81, 4.11, 9.12], [8.55, 6.54, 9.47], [6.09, 1.14, 9.52], [1.08, 9.51, 9.13], [1.77, 2.73, 9.47], [3.11, 8.11, 9.47], [7.97, 2.67, 9.33], [6.67, 8.08, 9.29], [4.85, 0.07, 9.39], [9.75, 10.72, 9.37], [0.02, 5.46, 9.38], [4.9, 5.32, 9.36], [1.35, 6.38, 9.61], [6.3, 4.52, 9.71], [8.35, 9.92, 9.72], [3.52, 1.0, 9.63], [4.49, 6.31, 10.6], [9.68, 4.29, 10.51], [0.39, 0.93, 10.62], [4.95, 9.66, 10.49], [9.72, 8.13, 11.18], [4.92, 2.74, 11.18], [2.45, 0.07, 11.83], [7.27, 10.76, 11.81], [7.37, 5.36, 11.81], [2.43, 5.47, 11.83], [2.43, 2.98, 11.81], [7.24, 7.84, 11.84], [7.4, 2.45, 11.85], [2.45, 8.37, 11.81], [0.0, 2.7, 12.44], [4.88, 8.09, 12.44], [5.13, 4.4, 12.98], [0.25, 6.39, 12.98], [9.51, 9.79, 12.98], [4.63, 0.99, 12.98], [8.49, 4.4, 14.0], [3.61, 6.39, 14.0], [1.27, 0.99, 14.0], [6.15, 9.79, 14.0], [6.69, 2.7, 14.25], [7.95, 8.09, 14.25], [3.07, 2.7, 14.25], [1.81, 8.09, 14.25], [0.0, 0.0, 14.25], [4.88, 0.0, 14.25], [4.88, 5.39, 14.25], [0.0, 5.39, 14.25], [6.15, 6.39, 14.5], [1.27, 4.4, 14.5], [3.61, 9.79, 14.5], [8.49, 0.99, 14.5], [9.51, 6.39, 15.53], [4.63, 4.4, 15.53], [5.13, 0.99, 15.53], [0.25, 9.79, 15.53], [4.88, 8.09, 16.06], [0.0, 2.7, 16.06], [7.32, 0.08, 16.69], [2.44, 10.71, 16.69], [2.44, 5.32, 16.69], [7.32, 5.47, 16.69], [7.32, 2.98, 16.69], [2.44, 7.81, 16.69], [2.44, 2.42, 16.69], [7.32, 8.37, 16.69], [4.88, 2.7, 17.32], [0.0, 8.09, 17.32], [0.25, 4.4, 17.86], [5.13, 6.39, 17.86], [4.63, 9.79, 17.86], [9.51, 0.99, 17.86], [3.61, 4.4, 18.89], [8.49, 6.39, 18.89], [6.15, 0.99, 18.89], [1.27, 9.79, 18.89], [1.81, 2.7, 19.13], [3.07, 8.09, 19.13], [7.95, 2.7, 19.13], [6.69, 8.09, 19.13], [4.88, 0.0, 19.13], [0.0, 0.0, 19.13], [0.0, 5.39, 19.13], [4.88, 5.39, 19.13], [1.27, 6.39, 19.38], [6.15, 4.4, 19.38], [8.49, 9.79, 19.38], [3.61, 0.99, 19.38], [4.63, 6.39, 20.41], [9.51, 4.4, 20.41], [0.25, 0.99, 20.41], [5.13, 9.79, 20.41], [9.72, 8.06, 20.87], [4.9, 2.71, 20.95], [2.44, 10.78, 21.57], [7.29, 10.78, 21.6], [7.36, 5.28, 21.61], [2.43, 5.44, 21.49], [2.46, 2.98, 21.65], [7.36, 7.8, 21.57], [7.32, 2.47, 21.56], [2.36, 8.24, 21.53], [9.72, 2.67, 22.22], [4.91, 8.05, 22.22], [5.29, 4.41, 22.67], [0.13, 6.3, 22.98], [9.49, 9.84, 22.51], [4.79, 1.1, 22.83], [8.47, 4.23, 23.94], [3.52, 6.18, 23.65], [1.3, 0.92, 23.76], [6.15, 9.83, 23.88], [6.59, 2.65, 24.1], [8.1, 8.06, 23.89], [3.07, 2.66, 24.05], [1.87, 7.93, 23.88], [9.72, 10.75, 23.85], [4.79, 10.75, 24.0], [4.94, 5.39, 23.93], [9.65, 5.3, 24.28], [6.06, 6.57, 24.09], [1.2, 4.36, 24.6], [3.58, 9.67, 23.79], [8.52, 1.05, 24.03], [9.35, 6.36, 25.52], [4.71, 4.34, 25.15], [4.51, 0.77, 25.39], [0.18, 9.61, 24.99], [5.58, 8.33, 25.83], [9.73, 2.48, 25.76], [2.3, 10.25, 25.96], [2.82, 5.46, 26.25], [3.32, 7.94, 26.36], [2.1, 1.7, 26.7], [9.32, 4.98, 39.06], [1.95, 9.91, 38.81], [1.14, 6.86, 38.77], [1.25, 1.57, 39.04], [1.87, 4.06, 38.6], [4.51, 3.56, 38.52], [8.86, 2.76, 38.08], [3.42, 1.47, 37.67], [7.83, 0.65, 37.17], [0.6, 0.1, 37.02], [1.31, 7.96, 36.93], [1.27, 2.52, 36.87], [0.63, 5.06, 36.75], [2.93, 10.0, 36.5], [3.4, 3.77, 36.17], [8.87, 2.51, 35.53], [4.53, 1.72, 35.17], [2.01, 1.2, 34.92], [1.25, 9.07, 34.83], [1.29, 3.66, 34.82], [2.01, 6.16, 34.7], [9.42, 0.23, 34.53], [8.87, 4.87, 34.12], [3.45, 3.6, 33.5], [7.79, 2.82, 33.12], [0.57, 2.29, 32.93], [1.32, 10.19, 32.81], [1.24, 4.8, 32.8], [5.46, 1.84, 32.71], [2.9, 1.33, 32.42], [8.31, 0.55, 32.13], [8.9, 4.7, 31.33], [4.53, 3.92, 31.08], [1.98, 3.4, 30.97], [1.27, 0.45, 30.64], [1.32, 5.91, 30.75], [1.95, 8.34, 30.64], [9.48, 2.35, 30.59], [4.07, 1.66, 29.99], [8.4, 0.39, 29.43], [2.94, 10.4, 29.03], [0.54, 4.44, 29.0], [1.34, 1.88, 28.54], [1.31, 6.92, 28.57], [0.58, 9.29, 28.82], [3.05, 3.63, 28.75], [8.33, 2.86, 28.59], [3.89, 1.62, 27.58], [4.44, 10.37, 39.06], [6.84, 4.52, 38.81], [6.02, 1.46, 38.77], [6.13, 6.97, 39.04], [6.75, 9.46, 38.6], [9.39, 8.96, 38.52], [3.98, 8.15, 38.08], [8.3, 6.86, 37.67], [2.95, 6.05, 37.17], [5.48, 5.5, 37.02], [6.2, 2.57, 36.93], [6.15, 7.92, 36.87], [5.51, 10.45, 36.75], [7.81, 4.6, 36.5], [8.29, 9.17, 36.17], [3.99, 7.9, 35.53], [9.41, 7.11, 35.17], [6.89, 6.59, 34.92], [6.13, 3.67, 34.83], [6.17, 9.06, 34.82], [6.89, 0.77, 34.7], [4.54, 5.63, 34.53], [3.99, 10.26, 34.12], [8.33, 8.99, 33.5], [2.91, 8.21, 33.12], [5.46, 7.68, 32.92], [6.2, 4.79, 32.8], [6.15, 10.17, 32.76], [0.57, 7.26, 32.71], [7.79, 6.72, 32.42], [3.44, 5.96, 32.13], [4.03, 10.11, 31.41], [9.41, 9.32, 31.14], [6.85, 8.8, 30.81], [6.12, 5.9, 30.65], [6.22, 0.52, 30.69], [6.86, 2.92, 30.58], [4.52, 7.85, 30.54], [8.95, 7.08, 30.04], [3.51, 5.89, 29.53], [7.76, 5.19, 28.85], [5.49, 9.82, 28.94], [6.08, 7.15, 28.73], [6.27, 1.5, 28.36], [5.55, 3.92, 28.71], [7.87, 8.86, 28.33], [3.48, 8.1, 28.18], [8.99, 6.78, 27.41]], "largest_force_eV_per_A": 0.063}, "notes_on_the_results": {"warnings": ["Sr₃SiO₅'s bare levels, and so the dipole, are those of its partly filled plane, and may be far from a real surface's. So may the line-up, where the crystals hardly bond."]}, "run_times": ["structure search with the learned potential PET-MAD and D3 (240 atoms): 1,679 s on 16 vCPUs (AMD EPYC).", "r²SCAN+rVV10 potentials and edges of a bulk crystal in our DFT code (36 atoms): 10 s on 16 vCPUs (AMD EPYC).", "HSE06 band edges of a bulk crystal in our DFT code (36 atoms): 8 s on 60 vCPUs (AMD EPYC).", "r²SCAN+rVV10 relaxation of a slab in our DFT code, 7 runs (96 to 240 atoms): 112 to 1,586 s each on 16 vCPUs (AMD EPYC, Intel Xeon).", "r²SCAN+rVV10 single point of a slab in our DFT code, 3 runs (240 atoms): 420 to 811 s each on 60 vCPUs (AMD EPYC, Intel Xeon).", "r²SCAN+rVV10 single point of a slab in our DFT code, 4 runs (96 to 144 atoms): 145 to 337 s each on 16 vCPUs (AMD EPYC)."]}